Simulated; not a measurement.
{"formula": "Rb2FeTe3O12", "space_group": "R-3m", "property": "Bader charges", "method": {"name": "r²SCAN, with Bader's analysis of the density", "program": "our DFT code", "known_error": "In our tests on over 100 crystals, our DFT code's and VASP's mean charges of an element differed by 0.01 e in the median, and by about 0.3 e at most, in perchlorates, where our DFT code's match a calculation with all the electrons."}, "notes": ["Sites are numbered by element in the order of the structure's list, and are given only where an element's atoms differ by 0.05 e or more.", "A range is over the atoms of one site, which the magnetic order or its distortion makes unlike.", "A Bader charge is not an oxidation state: in a salt it's usually smaller, and in an alloy it also counts how the atoms share the space.", "Our own script averages the atoms' charges, and gives any maximum of the density on a bond between two like atoms of a non-metal or metalloid to those atoms.", "The values leave out spin–orbit coupling.", "The remaining notes are on the crystal's structure and ground state.", "r²SCAN can choose the wrong magnetic order, or give one to a crystal that really has none."], "caution": "The crystal's structure or ground state is in some doubt; see the notes after the results.", "structure": {"cell": {"a": 7.174, "c": 17.195}, "sites": [["Rb", "6c", 0, 0, 0.3694], ["Fe", "3a", 0, 0, 0], ["Te", "9d", 0.5, 0, 0.5], ["O", "18h", 0.1285, 0.8715, 0.939], ["O", "18h", 0.1314, 0.8686, 0.1939]], "relaxed_in": "r²SCAN", "starting_structure": "a guess, made by putting other elements into another crystal's structure, and relaxing or resizing it with learned potentials"}, "values": {"mean_charges_e": {"Rb": 0.91, "Fe": 2.02, "Te": 3.47, "O": -1.19}, "charges_of_unlike_sites_e": {"O1": {"from": -1.16, "to": -1.09}, "O2": -1.24}, "mean_basin_volumes_Å3": {"Rb": 27.0, "Fe": 6.7, "Te": 8.5, "O": 14.1}}, "ground_state": {"method": "r²SCAN", "program": "our DFT code", "energy_above_hull_meV_per_atom": 0, "magnetic_order": "antiferromagnetic"}, "notes_on_the_results": {"notes": ["The remaining notes are on the crystal's structure and ground state.", "A distortion to a lower symmetry strains the crystal by up to 1.5% and shifts atoms by up to 0.06 Å, which is averaged out in the structure that is given.", "The ground state's band edges weren't searched for again with spin–orbit coupling, so its gap with that may be too wide.", "Without a U, the gap in r²SCAN of a compound with moments on an open d shell can be several times too narrow."]}, "run_times": {"this_property": ["Our DFT code, r²SCAN single point with Bader charges (36 atoms, 75 k-points, spin-polarised): 63 s on 16 vCPUs (Intel Xeon)."]}}